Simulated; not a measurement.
{"series": "Guests at the Σ13 (431)[-111] symmetric tilt boundary of Mo (bcc)", "what_changes": "the guest", "about": "These values are gathered from the members' own records, and the series may have further members that aren't given here. A pair of members is compared in the methods that have both. The methods disagree on it if two put it in opposite orders, each by more than any stated margin, and it's otherwise too close to tell if one is within that margin. Signs are counted likewise. A percentage is null where the mean size is within the margin. Agreement between methods doesn't show that they're right.", "quantities": [{"quantity": "segregation energy, in eV: the guest's lowest form at the boundary less its lowest in the bulk, so negative where it's bound", "methods_and_checks": [{"for": ["H", "B", "C", "N", "O", "F", "Mg", "Al", "Si", "P", "S", "Cl", "Ar", "Sc", "Ti", "Ni", "Cu", "Zn", "Ga", "Ge", "Y", "Zr", "Nb", "Ru", "Rh", "Pd", "Ag", "In", "Sn", "Sb", "Hf", "Ta", "W", "Re", "Pt", "Au", "Bi"], "about": "r²SCAN relaxations, from a learned potential's search, with the other methods as single points on those structures, scaled to their own lattices. They're at 0 K, with one guest in a small periodic cell. In our tests on 14 cases in metals, twice the area moved the lowest segregation energy by 0.04 eV on average (6% of the mean size, and at most 0.20 eV), and the change in the work of separation by 0.05 eV on average (5% of the mean size, and at most 0.39 eV). Harder searches on other potentials found a form over 0.05 eV lower, in the bulk or at the boundary, in none of 40 random cases, and on the faces in 1 of 40. This sort missed its lab check, of segregation energies in metals. Differences between guests' enthalpies in one metal were off by 0.43 eV, or 139% of their measured size. The median of three of our higher-energy boundaries stood for a polycrystal. Ours is the lowest site's energy at 0 K, while a measurement is made hot, and averages over many sites."}, {"for": ["Cr", "Mn"], "about": "r²SCAN relaxations, from a learned potential's search, with the other methods as single points on those structures, scaled to their own lattices. They're at 0 K, with one guest in a small periodic cell. In our tests on 14 cases in metals, twice the area moved the lowest segregation energy by 0.04 eV on average (6% of the mean size, and at most 0.20 eV), and the change in the work of separation by 0.05 eV on average (5% of the mean size, and at most 0.39 eV). Harder searches on other potentials found a form over 0.05 eV lower, in the bulk or at the boundary, in none of 40 random cases, and on the faces in 1 of 40. This sort missed its lab check, of segregation energies in metals. Differences between guests' enthalpies in one metal were off by 0.43 eV, or 139% of their measured size. The median of three of our higher-energy boundaries stood for a polycrystal. Ours is the lowest site's energy at 0 K, while a measurement is made hot, and averages over many sites."}], "members": [{"member": "H", "r²SCAN": -0.78, "PBEsol": -0.82, "RPBE": -0.73}, {"member": "B", "r²SCAN": -2.6, "PBEsol": -2.59, "RPBE": -2.35}, {"member": "C", "r²SCAN": -1.77, "PBEsol": -1.77, "RPBE": -1.56}, {"member": "N", "r²SCAN": -1.66, "PBEsol": -1.65, "RPBE": -1.5}, {"member": "O", "r²SCAN": -2.27, "PBEsol": -2.21, "RPBE": -2.06}, {"member": "F", "r²SCAN": -2.42, "PBEsol": -2.28, "RPBE": -2.11}, {"member": "Mg", "r²SCAN": -0.44, "PBEsol": -0.42, "RPBE": -0.44}, {"member": "Al", "r²SCAN": -0.15, "PBEsol": -0.1, "RPBE": -0.11}, {"member": "Si", "r²SCAN": -0.77, "PBEsol": -0.7, "RPBE": -0.7}, {"member": "P", "r²SCAN": -1.5, "PBEsol": -1.38, "RPBE": -1.38}, {"member": "S", "r²SCAN": -2.1, "PBEsol": -1.81, "RPBE": -1.83}, {"member": "Cl", "r²SCAN": -1.75, "PBEsol": -1.5, "RPBE": -1.4}, {"member": "Ar", "r²SCAN": -1.92, "PBEsol": -1.54, "RPBE": -1.69}, {"member": "Sc", "r²SCAN": -0.73, "PBEsol": -0.66, "RPBE": -0.69}, {"member": "Ti", "r²SCAN": -0.04, "PBEsol": -0.01, "RPBE": -0.05}, {"member": "Cr", "r²SCAN": -0.49, "PBEsol": -0.52, "RPBE": -0.45}, {"member": "Mn", "r²SCAN": -0.34, "PBEsol": -0.74, "RPBE": -0.51}, {"member": "Ni", "r²SCAN": -1.06, "PBEsol": -1.0, "RPBE": -0.9}, {"member": "Cu", "r²SCAN": -0.73, "PBEsol": -0.68, "RPBE": -0.6}, {"member": "Zn", "r²SCAN": -0.43, "PBEsol": -0.38, "RPBE": -0.33}, {"member": "Ga", "r²SCAN": -0.45, "PBEsol": -0.39, "RPBE": -0.37}, {"member": "Ge", "r²SCAN": -0.73, "PBEsol": -0.64, "RPBE": -0.63}, {"member": "Y", "r²SCAN": -1.67, "PBEsol": -1.54, "RPBE": -1.55}, {"member": "Zr", "r²SCAN": -0.92, "PBEsol": -0.85, "RPBE": -0.84}, {"member": "Nb", "r²SCAN": -0.3, "PBEsol": -0.28, "RPBE": -0.26}, {"member": "Ru", "r²SCAN": -0.9, "PBEsol": -0.83, "RPBE": -0.81}, {"member": "Rh", "r²SCAN": -1.03, "PBEsol": -0.95, "RPBE": -0.92}, {"member": "Pd", "r²SCAN": -0.86, "PBEsol": -0.8, "RPBE": -0.76}, {"member": "Ag", "r²SCAN": -0.73, "PBEsol": -0.68, "RPBE": -0.73}, {"member": "In", "r²SCAN": -0.79, "PBEsol": -0.78, "RPBE": -0.8}, {"member": "Sn", "r²SCAN": -0.74, "PBEsol": -0.75, "RPBE": -0.75}, {"member": "Sb", "r²SCAN": -0.77, "PBEsol": -0.78, "RPBE": -0.78}, {"member": "Hf", "r²SCAN": -0.74, "PBEsol": -0.7, "RPBE": -0.71}, {"member": "Ta", "r²SCAN": -0.21, "PBEsol": -0.21, "RPBE": -0.2}, {"member": "W", "r²SCAN": 0.02, "PBEsol": 0.02, "RPBE": 0.02}, {"member": "Re", "r²SCAN": -0.36, "PBEsol": -0.34, "RPBE": -0.34}, {"member": "Pt", "r²SCAN": -1.05, "PBEsol": -0.96, "RPBE": -0.94}, {"member": "Au", "r²SCAN": -0.8, "PBEsol": -0.72, "RPBE": -0.71}, {"member": "Bi", "r²SCAN": -1.34, "PBEsol": -1.33, "RPBE": -1.33}], "agreement": {"margin": 0.05, "PBEsol against r²SCAN": {"on_each_member's_sign": {"agree": 37, "disagree": 0, "too_close_to_tell": 2}, "on_each_pair's_order": {"agree": 644, "disagree": 11, "too_close_to_tell": 86}, "mean_difference": 0.0526, "mean_absolute_difference_as_percent_of_the_mean_size": 7.9, "mean_absolute_difference_in_changes_between_members_as_percent_of_their_mean_size": 13.6}, "RPBE against r²SCAN": {"on_each_member's_sign": {"agree": 37, "disagree": 0, "too_close_to_tell": 2}, "on_each_pair's_order": {"agree": 656, "disagree": 6, "too_close_to_tell": 79}, "mean_difference": 0.0903, "mean_absolute_difference_as_percent_of_the_mean_size": 10.3, "mean_absolute_difference_in_changes_between_members_as_percent_of_their_mean_size": 15.1}}}, {"quantity": "change in the ideal work of separation, in eV for each guest, when the boundary is parted into two free faces, with the guest in its lowest form on or just under either face", "methods_and_checks": [{"for": ["H", "B", "C", "N", "O", "F", "Mg", "Al", "Si", "P", "S", "Cl", "Ar", "Sc", "Ti", "Ni", "Cu", "Zn", "Ga", "Ge", "Y", "Zr", "Nb", "Ru", "Rh", "Pd", "Ag", "In", "Sn", "Sb", "Hf", "Ta", "W", "Re", "Pt", "Au", "Bi"], "about": "r²SCAN relaxations, from a learned potential's search, with the other methods as single points on those structures, scaled to their own lattices. They're at 0 K, with one guest in a small periodic cell. In our tests on 14 cases in metals, twice the area moved the lowest segregation energy by 0.04 eV on average (6% of the mean size, and at most 0.20 eV), and the change in the work of separation by 0.05 eV on average (5% of the mean size, and at most 0.39 eV). Harder searches on other potentials found a form over 0.05 eV lower, in the bulk or at the boundary, in none of 40 random cases, and on the faces in 1 of 40. This sort passed its lab check, of the sign of a guest's effect on cohesion in metals. Most of those measurements are loose, and the size of the change is unchecked."}, {"for": ["Cr", "Mn"], "about": "r²SCAN relaxations, from a learned potential's search, with the other methods as single points on those structures, scaled to their own lattices. They're at 0 K, with one guest in a small periodic cell. In our tests on 14 cases in metals, twice the area moved the lowest segregation energy by 0.04 eV on average (6% of the mean size, and at most 0.20 eV), and the change in the work of separation by 0.05 eV on average (5% of the mean size, and at most 0.39 eV). Harder searches on other potentials found a form over 0.05 eV lower, in the bulk or at the boundary, in none of 40 random cases, and on the faces in 1 of 40. This sort passed its lab check, of the sign of a guest's effect on cohesion in metals. Most of those measurements are loose, and the size of the change is unchecked."}], "members": [{"member": "H", "r²SCAN": -0.72, "PBEsol": -0.56, "RPBE": -0.7}, {"member": "B", "r²SCAN": 0.32, "PBEsol": 0.37, "RPBE": 0.34}, {"member": "C", "r²SCAN": 0.17, "PBEsol": 0.37, "RPBE": 0.12}, {"member": "N", "r²SCAN": -0.94, "PBEsol": -0.77, "RPBE": -1.06}, {"member": "O", "r²SCAN": -1.93, "PBEsol": -1.91, "RPBE": -2.07}, {"member": "F", "r²SCAN": -3.56, "PBEsol": -3.63, "RPBE": -3.73}, {"member": "Mg", "r²SCAN": -1.36, "PBEsol": -1.47, "RPBE": -1.2}, {"member": "Al", "r²SCAN": -0.82, "PBEsol": -0.87, "RPBE": -0.76}, {"member": "Si", "r²SCAN": -0.77, "PBEsol": -0.72, "RPBE": -0.71}, {"member": "P", "r²SCAN": -1.28, "PBEsol": -1.13, "RPBE": -1.19}, {"member": "S", "r²SCAN": -2.6, "PBEsol": -2.29, "RPBE": -2.53}, {"member": "Cl", "r²SCAN": -4.94, "PBEsol": -4.49, "RPBE": -4.96}, {"member": "Ar", "r²SCAN": -6.66, "PBEsol": -6.34, "RPBE": -6.7}, {"member": "Sc", "r²SCAN": -0.54, "PBEsol": -0.63, "RPBE": -0.47}, {"member": "Ti", "r²SCAN": -0.07, "PBEsol": -0.12, "RPBE": -0.06}, {"member": "Cr", "r²SCAN": -0.08, "PBEsol": 0.6, "RPBE": 0.31}, {"member": "Mn", "r²SCAN": -0.55, "PBEsol": 0.21, "RPBE": -0.15}, {"member": "Ni", "r²SCAN": -0.2, "PBEsol": -0.2, "RPBE": -0.29}, {"member": "Cu", "r²SCAN": -0.58, "PBEsol": -0.58, "RPBE": -0.67}, {"member": "Zn", "r²SCAN": -0.97, "PBEsol": -1.0, "RPBE": -1.04}, {"member": "Ga", "r²SCAN": -1.11, "PBEsol": -1.13, "RPBE": -1.13}, {"member": "Ge", "r²SCAN": -1.36, "PBEsol": -1.32, "RPBE": -1.32}, {"member": "Y", "r²SCAN": -1.54, "PBEsol": -1.53, "RPBE": -1.37}, {"member": "Zr", "r²SCAN": -0.15, "PBEsol": -0.22, "RPBE": -0.1}, {"member": "Nb", "r²SCAN": 0.12, "PBEsol": 0.1, "RPBE": 0.13}, {"member": "Ru", "r²SCAN": 0.04, "PBEsol": 0.06, "RPBE": -0.02}, {"member": "Rh", "r²SCAN": -0.28, "PBEsol": -0.25, "RPBE": -0.35}, {"member": "Pd", "r²SCAN": -0.84, "PBEsol": -0.76, "RPBE": -0.98}, {"member": "Ag", "r²SCAN": -1.58, "PBEsol": -1.48, "RPBE": -1.66}, {"member": "In", "r²SCAN": -1.67, "PBEsol": -1.67, "RPBE": -1.62}, {"member": "Sn", "r²SCAN": -1.98, "PBEsol": -1.92, "RPBE": -1.86}, {"member": "Sb", "r²SCAN": -2.56, "PBEsol": -2.42, "RPBE": -2.38}, {"member": "Hf", "r²SCAN": 0.08, "PBEsol": 0.01, "RPBE": 0.08}, {"member": "Ta", "r²SCAN": 0.23, "PBEsol": 0.23, "RPBE": 0.23}, {"member": "W", "r²SCAN": -0.01, "PBEsol": -0.01, "RPBE": -0.01}, {"member": "Re", "r²SCAN": 0.26, "PBEsol": 0.24, "RPBE": 0.23}, {"member": "Pt", "r²SCAN": -0.55, "PBEsol": -0.53, "RPBE": -0.62}, {"member": "Au", "r²SCAN": -1.37, "PBEsol": -1.34, "RPBE": -1.46}, {"member": "Bi", "r²SCAN": -3.33, "PBEsol": -3.16, "RPBE": -3.16}], "agreement": {"margin": 0.05, "PBEsol against r²SCAN": {"on_each_member's_sign": {"agree": 34, "disagree": 2, "too_close_to_tell": 3}, "on_each_pair's_order": {"agree": 684, "disagree": 20, "too_close_to_tell": 37}, "mean_difference": 0.0877, "mean_absolute_difference_as_percent_of_the_mean_size": 9.6, "mean_absolute_difference_in_changes_between_members_as_percent_of_their_mean_size": 12.3}, "RPBE against r²SCAN": {"on_each_member's_sign": {"agree": 36, "disagree": 1, "too_close_to_tell": 2}, "on_each_pair's_order": {"agree": 697, "disagree": 10, "too_close_to_tell": 34}, "mean_difference": 0.0203, "mean_absolute_difference_as_percent_of_the_mean_size": 7.3, "mean_absolute_difference_in_changes_between_members_as_percent_of_their_mean_size": 9.0}}}]}